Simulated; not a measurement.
{"film": "amorphous In–Zn oxide (In:Zn = 1:3)", "defect": "one H in an oxygen vacancy", "series": "Single H atoms in oxygen vacancies in amorphous In–Zn oxide (In:Zn = 1:3), from site to site", "method": "Plane-wave PAW DFT in our DFT code, at the one k-point (¼, ¼, ¼) and at the film's own fixed lattice. r²SCAN found the structures, with the middle of a smooth cutoff at 330 eV in the searches and then at 540 eV. HSE06, DD-PBE0 and HISS are single points at those structures, at 510 eV. DD-PBE0 has 1/ε∞ = 0.252 of exact exchange, by the film's calculated ε∞, and HISS is a double range-separated hybrid. An even number of electrons was relaxed without spin, and then tested for a lower magnetic state in r²SCAN, but in the hybrids only at saddles with a narrow gap. \"HSE06, relaxed\" is no single point, but has each structure converged again in HSE06. At each charge DFT relaxed starting structures about the site, and for a full shell that stayed there a learned potential proposed more. The lowest form at the site was taken, which needn't be the lowest in the cell. Where hops were searched, it then settled, step by step, into any lower minimum that it reaches with its electrons kept, either over less than 0.2 eV or, if that minimum is no hop away, by a way no higher than its lowest hop. Values are for the settled form unless they say otherwise. Only forms with the H on metal were searched, and a hydroxyl beside trapped electrons may lie lower. Further electrons count as the defect's if a metal within 4.2 Å of the H has a good share of them, so their trap may be a new bond beside it. Some starts at −1 moved metals or an O by 1 to 3 Å to make room for one, and how fast such a form arises is unknown. The learned potential followed up only the first round of those starts, and only where that gave a new or lower form. A hop moves an O or H by over 1.5 Å to another site, or changes what an H is bonded to. It keeps any trapped electrons at every minimum and saddle on its way, and in r²SCAN has a barrier back of at least 0.15 eV. Its barrier is r²SCAN's highest saddle over the start, with no zero-point energy or correction for images. Where it has several, those within 0.1 eV of that one were tested too, and some lower ones, as where its prefactor is large. Its rate adds the waiting time over any of them that lengthens the wait by a quarter or more in some method. An untested one may still be the slowest. A rate is along that one way, and counts no time in any minimum but the start. A hop's end may fall further. A single hop may be undone, so these aren't the activation energies of diffusion. Climbing-image nudged elastic bands (NEBs) ran towards the likeliest neighbouring minima. A saddle was sought at each hump, and any that converged was relaxed down both sides, until saddles, or NEBs with no hump, joined the two ends, or a few rounds had run. The lowest hops found are given, with each sort of end in turn. Rates are from harmonic transition-state theory with quantum modes and no thermal expansion, times Skodje and Truhlar's tunnelling factor for a parabolic barrier. A prefactor is one saddle's rate divided by exp(−barrier/kT), so it includes the zero-point energy, which the barrier leaves out. Every method's rate has r²SCAN's prefactor, in which any other mode within 15 cm⁻¹ of zero counts as 15. The modes are the whole cell's, at the lower cutoff. Structures and charges are r²SCAN's. In, Ga and Zn count as bonded to O within 2.65, 2.35 and 2.5 Å, and to H within 2.45, 2.2 and 2.25. A bond to O is broken or made if it passes that by 0.15 Å on both sides. Coordinates are in Å from the O, the vacant site, the H or the middle of two H.", "film's_making": "The film is modelled by 7 cubic, periodic and stoichiometric cells of 153 atoms, with no surface and no hydrogen of their own. A learned potential cooled each from a melt, at 30 K/ps from 1,900 to 700 K, at no pressure. Most compositions were cooled more slowly, but those like this one then tend to crystallise. 3 more of this film's cells were dropped for beginning to crystallise. r²SCAN relaxed the cells to zero pressure, though a cube keeps a shear stress of about 1 GPa, and aged them: it put a vacancy (neutral, and +2) or a proton at each O, or a hydride beside each metal atom, relaxed, undid that and relaxed again, and kept any form that was over 0.04 eV lower with no O–O or metal–metal bond. A wider search can still find lower ones. A sputtered or ALD film isn't made so, and its structure may differ.", "known_errors": "At 34 sites r²SCAN's search was repeated with twice the effort and another seed. Of their 50 lowest barriers, 37 stayed within 0.05 eV. The rest moved by a median of 24%, and three several-fold, mostly as the defect began in another form. At the full cutoff and with opposite finite differences, 12 hops' r²SCAN prefactors moved by 0.08 of a decade (root mean square; 20%), but the harmonic approximation itself wasn't tested. Converged again in cells eight times as large, in r²SCAN at the lower cutoff, 61 barriers moved by 0.10 eV (root mean square; 12% of their mean), and most where the defect rearranges the film widely. Nine more had saddles whose filled level lay over r²SCAN's conduction edge or within 0.3 eV of it, and at least four of those ionised. Even with their electrons kept at the defect, the nine fell by 25% on average (17% in HSE06 at those structures), and two by over 75%. At the same structures, 31 r²SCAN barriers differed in VASP by 0.05 eV (root mean square; 6%). Against the RPA at the same structures, 36 barriers of defects with H were on average 12% lower in r²SCAN, and 7 to 8% in HSE06 and DD-PBE0, while HISS's scattered by 12%. For 24 of bare vacancies, the root mean square difference was 5% in HSE06 and DD-PBE0, 10% in r²SCAN and 14% in HISS.", "lab_check": "We found no measured barrier or rate that is known to be this defect's, so these values are unchecked. Models of films' anneals and transistors' drift that were built on like calculations have missed their tests against measurements.", "cell": {"atoms": "In18 Zn54 O81", "side_Å": 12.35, "film's_density_g/cm³": 6.03}, "site": "cell 1, site 94 (In2Zn), an O that was chosen at random, apart from its cell's others", "charges": [{"charge": "+1", "start": {"vacant_O_site_in_the_perfect_film": {"its_metals_(and_how_many_O_each_has)": "Zn at 1.92 Å (4 O), In at 2.09 Å (6 O), In at 2.15 Å (5 O)", "Bader_charge_e": -1.3, "electron's_potential_energy_over_the_mean_at_O_eV": 0.61}, "hydrogen_is": "H on metal", "hydrogen": [{"nearest_O_Å": 2.728, "its_metals": "Zn at 1.64 Å (3 O), In at 1.95 Å (5 O)", "Bader_charge_e": -0.46}]}, "search": "64 relaxations at neighbouring places, 50 NEBs and 59 saddles", "ionising": "It can give electrons to the conduction band, as it becomes a hydroxyl. In r²SCAN the lowest such way found has its top 1.42 eV over the start. That is only an upper bound, and has no rate, since the band lies well over its true edge at this k-point. That way is lower than any hop that was found at this charge, so in r²SCAN it would probably ionise first.", "hops": [{"hop": "H moves among the metals", "saddles_on_the_way": 1, "H_moves_Å": [3.19], "film's_change": {"furthest_move": "O by 1.48 Å", "move_over_0.5_Å": "1 O", "bonds_broken": "1 Zn–O", "bonds_made": "1 Zn–O"}, "saddle": {"its_unstable_mode_moves_most": "H", "hydrogen": [{"nearest_O_Å": 2.268, "its_metals": "Zn at 1.64 Å (4 O), Zn at 1.86 Å (3 O)", "Bader_charge_e": -0.42}], "atoms_within_3.5_Å_of_the_moving_H_xyz": "H 0.00 0.00 0.00; Zn -1.58 -0.38 0.20; Zn 0.14 1.83 -0.32; O 1.97 1.05 -0.39; Zn -0.27 -1.05 -2.26; O -1.74 1.64 -0.79; O -1.12 -1.26 2.02; Zn 2.33 0.08 1.40; O -1.66 -1.91 -1.16; O 2.17 -1.81 1.17; Zn 0.48 -2.33 1.97; O 1.24 -2.29 -1.82; O 1.26 0.80 2.94; Zn 2.77 -1.83 -0.67; Zn 2.61 0.54 -2.18; O -3.38 -0.01 0.79; O 1.09 -0.05 -3.32", "imaginary_wavenumber_cm⁻¹": 254}, "end": {"hydrogen_is": "H on metal", "hydrogen": [{"nearest_O_Å": 2.331, "its_metals": "Zn at 1.67 Å (4 O), Zn at 1.77 Å (4 O), Zn at 2.00 Å (3 O)", "Bader_charge_e": -0.44}]}, "end_over_the_start_eV": {"r²SCAN": 1.27, "HSE06": 1.35, "DD-PBE0": 1.36, "HISS": 1.53}, "barrier_eV": {"r²SCAN": 1.62, "HSE06": 1.69, "DD-PBE0": 1.7, "HISS": 1.87, "HSE06, relaxed": 1.68}, "barrier's_range_across_methods": {"eV": 0.25, "percent_of_their_mean": 15}, "zero-point_change_eV": -0.05, "rates": {"100 °C": {"prefactor_THz": 190.0, "log10_of_the_rate_per_second": {"r²SCAN": -7.6, "HSE06": -8.5, "DD-PBE0": -8.6, "HISS": -10.9, "HSE06, relaxed": -8.4}, "range_in_decades": 3.4, "H's_rate_over_D's": 1.3}, "250 °C": {"prefactor_THz": 170.0, "log10_of_the_rate_per_second": {"r²SCAN": -1.4, "HSE06": -2.0, "DD-PBE0": -2.1, "HISS": -3.8, "HSE06, relaxed": -2.0}, "range_in_decades": 2.4, "H's_rate_over_D's": 1.3}, "400 °C": {"prefactor_THz": 160.0, "log10_of_the_rate_per_second": {"r²SCAN": 2.1, "HSE06": 1.6, "DD-PBE0": 1.5, "HISS": 0.2, "HSE06, relaxed": 1.6}, "range_in_decades": 1.9, "H's_rate_over_D's": 1.3}}, "notes": ["At the end, relaxing in HSE06 led to another structure, with a move of 0.8 Å, so that has no value."]}, {"hop": "from H on metal to a hydroxyl", "saddles_on_the_way": 3, "H_moves_Å": [2.44], "film's_change": {"furthest_move": "In by 1.35 Å", "move_over_0.5_Å": "2 In, 7 O and 4 Zn", "bonds_broken": "5 In–O and 3 Zn–O", "bonds_made": "3 In–O and 4 Zn–O"}, "saddle": {"its_unstable_mode_moves_most": "H", "hydrogen": [{"nearest_O_Å": 1.532, "its_metals": "In at 1.84 Å (4 O)", "Bader_charge_e": -0.06}], "atoms_within_3.5_Å_of_the_moving_H_xyz": "H 0.00 0.00 0.00; O -0.39 1.42 -0.43; In -0.62 -0.94 1.45; O 1.58 -0.02 -1.82; Zn 0.22 1.33 -2.29; Zn 2.44 1.01 -0.35; In -2.49 1.01 -0.70; O -2.62 -0.83 0.52; Zn 1.38 -1.89 -1.68; O 1.16 -0.75 2.68; Zn 0.27 2.97 0.65; O 2.19 1.75 1.46; O -1.19 0.64 2.86; Zn 2.69 -1.06 1.64", "imaginary_wavenumber_cm⁻¹": 1122}, "end": {"hydrogen_is": "a hydroxyl", "hydrogen": [{"nearest_O_Å": 0.975, "next_O_Å": 2.27, "between_those_O_Å": 2.78, "nearest_O's_metals": "Zn at 2.07 Å (4 O), Zn at 2.12 Å (5 O), In at 2.26 Å (6 O)", "Bader_charge_e": 0.52}], "trapped_electrons": {"of_the_highest_filled_level": "In with 4 O has 18% (and gains 0.71 e), Zn with 3 O has 14% (and gains 0.33 e)", "closest_of_those_metals": "In–Zn at 3.08 Å, against 3.59 in the perfect film"}}, "end_over_the_start_eV": {"r²SCAN": 0.7, "HSE06": 0.57, "DD-PBE0": 0.59, "HISS": 0.81, "HSE06, relaxed": 0.54}, "barrier_eV": {"r²SCAN": 1.76, "HSE06": 1.74, "DD-PBE0": 1.76, "HISS": 1.9, "HSE06, relaxed": 1.72}, "barrier's_range_across_methods": {"eV": 0.18, "percent_of_their_mean": 10}, "zero-point_change_eV": -0.06, "rates": {"100 °C": {"prefactor_THz": 1600.0, "log10_of_the_rate_per_second": {"r²SCAN": -8.6, "HSE06": -8.3, "DD-PBE0": -8.5, "HISS": -10.5, "HSE06, relaxed": -8.1}, "range_in_decades": 2.4, "H's_rate_over_D's": 2.9}, "250 °C": {"prefactor_THz": 750.0, "log10_of_the_rate_per_second": {"r²SCAN": -2.1, "HSE06": -1.9, "DD-PBE0": -2.1, "HISS": -3.4, "HSE06, relaxed": -1.7}, "range_in_decades": 1.7, "H's_rate_over_D's": 2.0}, "400 °C": {"prefactor_THz": 560.0, "log10_of_the_rate_per_second": {"r²SCAN": 1.6, "HSE06": 1.7, "DD-PBE0": 1.6, "HISS": 0.5, "HSE06, relaxed": 1.8}, "range_in_decades": 1.3, "H's_rate_over_D's": 1.7}}}, {"hop": "from H on metal to a hydroxyl", "saddles_on_the_way": 3, "H_moves_Å": [1.89], "film's_change": {"furthest_move": "In by 1.47 Å", "move_over_0.5_Å": "1 In, 6 O and 5 Zn", "bonds_broken": "4 In–O and 4 Zn–O", "bonds_made": "3 In–O and 4 Zn–O"}, "saddle": {"its_unstable_mode_moves_most": "H", "hydrogen": [{"nearest_O_Å": 1.373, "next_O_Å": 2.43, "between_those_O_Å": 2.77, "nearest_O's_metals": "Zn at 1.98 Å (4 O), Zn at 2.01 Å (4 O), Zn at 2.03 Å (4 O), Zn at 2.27 Å (3 O)", "its_metals": "Zn at 1.71 Å (3 O), In at 2.25 Å (5 O)", "Bader_charge_e": -0.03}], "atoms_within_3.5_Å_of_the_moving_H_xyz": "H 0.00 0.00 0.00; O 0.68 0.68 -0.98; Zn 0.55 -1.53 -0.51; In -1.32 0.04 1.82; O -1.31 2.00 0.43; Zn 1.72 1.79 0.33; Zn -0.69 2.02 -1.47; Zn 1.96 -0.32 2.25; O -0.44 -2.64 -1.67; O 3.07 0.32 0.81; O 0.35 -0.02 3.18; Zn 1.48 0.63 -2.84; O 2.37 -2.24 -0.80; O -3.32 -0.11 1.09", "imaginary_wavenumber_cm⁻¹": 1377}, "end": {"hydrogen_is": "a hydroxyl", "hydrogen": [{"nearest_O_Å": 0.982, "next_O_Å": 2.43, "between_those_O_Å": 2.72, "nearest_O's_metals": "Zn at 1.99 Å (4 O), Zn at 2.03 Å (4 O), Zn at 2.04 Å (4 O)", "Bader_charge_e": 0.51}], "trapped_electrons": {"of_the_highest_filled_level": "Zn with 2 O has 19% (and gains 0.68 e), In with 5 O has 11% (and gains 0.38 e)", "closest_of_those_metals": "Zn–In at 3.18 Å, against 3.59 in the perfect film"}}, "end_over_the_start_eV": {"r²SCAN": 1.17, "HSE06": 1.02, "DD-PBE0": 1.04, "HISS": 1.17, "HSE06, relaxed": 1.01}, "barrier_eV": {"r²SCAN": 1.83, "HSE06": 1.78, "DD-PBE0": 1.8, "HISS": 1.98, "HSE06, relaxed": 1.77}, "barrier's_range_across_methods": {"eV": 0.21, "percent_of_their_mean": 11}, "zero-point_change_eV": -0.06, "rates": {"100 °C": {"prefactor_THz": 1700.0, "log10_of_the_rate_per_second": {"r²SCAN": -9.4, "HSE06": -8.8, "DD-PBE0": -9.1, "HISS": -11.5, "HSE06, relaxed": -8.7}, "range_in_decades": 2.8, "H's_rate_over_D's": 4.7}, "250 °C": {"prefactor_THz": 500.0, "log10_of_the_rate_per_second": {"r²SCAN": -2.9, "HSE06": -2.5, "DD-PBE0": -2.7, "HISS": -4.4, "HSE06, relaxed": -2.4}, "range_in_decades": 2.0, "H's_rate_over_D's": 2.3}, "400 °C": {"prefactor_THz": 330.0, "log10_of_the_rate_per_second": {"r²SCAN": 0.8, "HSE06": 1.2, "DD-PBE0": 1.0, "HISS": -0.3, "HSE06, relaxed": 1.3}, "range_in_decades": 1.6, "H's_rate_over_D's": 1.9}}}]}], "note_on_the_runs": "A run of rough relaxations has up to four, with the time of all and the steps of the longest.", "run_times": ["rough r²SCAN relaxations of a search, in our DFT code, 22 runs (153 atoms): 278 to 506 s each on 8 vCPUs (AMD EPYC).", "rough r²SCAN bands, with their saddles and descents, in our DFT code, 50 runs (153 atoms): 117 to 1,821 s each on 8 vCPUs (AMD EPYC, Intel Xeon).", "r²SCAN saddle search and single point, in our DFT code, 4 runs (153 atoms): 207 to 359 s each on 8 vCPUs (AMD EPYC).", "single points in HSE06, DD-PBE0, HISS, with the search for lower states, in our DFT code, 6 runs (153 atoms): 33 to 87 s each on one H200.", "HSE06 saddle search and single point, in our DFT code, 3 runs (153 atoms): 21 to 25 s each on one H200.", "r²SCAN relaxation and single point, in our DFT code, 3 runs (153 atoms): 192 to 251 s each on 8 vCPUs (AMD EPYC).", "HSE06 relaxation and single point, in our DFT code, 3 runs (153 atoms): 20 to 23 s each on one H200.", "the whole cell's rough r²SCAN force constants, by finite differences, in our DFT code, 4 runs (153 atoms): 130 to 155 s each on one H200."]}